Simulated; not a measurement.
{"reaction": "NbCl4I + HI → NbCl3I2 + HCl", "what": "Protolysis in the gas: the I of HI takes the place of Cl on Nb, and that leaves with its H.", "about": "One reaction of two uncharged molecules in the gas. The first is a precursor for atomic layer or chemical vapour deposition, a fragment of one or the product of its earlier exchanges, and the other a co-reactant, etchant, by-product or radical that it may meet. Such reactions run where doses overlap, and are only analogues of those on a surface. The reaction was listed by rule, so the same pair may react faster in another way, and its molecules may never have been made. Each is taken as a monomer, though some, such as BH3 and many of Al's, dimerise. Formulas show which atoms are joined, and no multiple bonds.", "method": {"program": "PySCF 2.15.1, in Gaussian basis sets with density fitting. Elements beyond Kr have scalar-relativistic core potentials, and lighter ones no relativity.", "search": "The learned potential OrbMol-v2 searched each molecule's shapes, conformers and spins. It sought the path from random guesses with the bonds half made, and by drawing the free molecules together, and followed each saddle down on both sides. Isomers of one complex are taken to interconvert freely.", "structures": "The lowest few forms of each molecule and the lowest path's saddles were relaxed in ωB97X-D3(BJ), in def2-TZVP with def2-SVP on C and H. So were that path's intermediates, and the reactants' complex and the deepest one where the potential binds them by over 34 kJ/mol, in one whole spin. That functional also gave the harmonic vibrations (by finite differences), the dipoles, the Mayer bond orders and the Hirshfeld charges, whose free atoms are spherical, spin-restricted Hartree–Fock ones.", "energies": "Single points on those structures in def2-TZVPD, with no counterpoise correction. ωB97M-V is the main method, and each molecule has the spin that is lowest in it. Open shells are unrestricted, and so is a singlet saddle, pair's complex or molecule with a partly filled d shell, where ωB97X-D3(BJ) finds that lower. Those states were tested for stability only in that functional, from which the others start. The d⁰ molecules of Cr, Ru and Os were tested too, unless a doubt says otherwise, but are taken as open shells only where all four functionals prefer that by 8 kJ/mol or more, since exact exchange favours it. Other singlet molecules are restricted and untested. r²SCAN has no exact exchange, and usually puts barriers too low. Spin–orbit coupling is left out, but for the levels of free O, OH and halogen atoms, which are from separate first-order PBE0 runs in our DFT code.", "CCSD(T)": "On restricted Hartree–Fock orbitals with a frozen core, in def2-TZVPP, plus MP2's change on going to def2-QZVPP. It isn't extrapolated to a complete basis. Transition metals' outer s and p shells, and the d shells of Ga to Br and In to I, are correlated in these valence bases with no counterpoise correction, which overbinds their saddles and complexes (by up to 26 kJ/mol, or 39%, in a few tests in MP2).", "thermal_terms": "Ideal gases at 1 bar, of rigid rotors with unscaled harmonic vibrations, each in one conformer. The entropy of modes under about 100 cm⁻¹ is damped by Grimme's formula. All the methods share these terms.", "rates": "Transition-state theory from the free reactants over each saddle, with Eckart's tunnelling. That is in series with their meeting, as hard spheres 5 Å across, and with the products' parting, by detailed balance with such a meeting (or for a single product, with its falling apart at kT/h). They're forward rates, in the limit of high pressure, with any complex in a steady state. An error of 10 kJ/mol changes one eightfold at 300 °C. The shared entropies' error can be tenfold too, and isn't in the spread."}, "known_errors": ["Against measurements on small molecules, ωB97M-V missed three of our five marks. Its reaction enthalpies are off by 7 kJ/mol on average (8%) in 27 cases with no transition metal, which passed, and by 20 (24%) in 14 with one, which missed. Its 16 rates of abstraction are off threefold on average, which passed. Its 12 other rates are off twentyfold, and their changes between like cases by 106%, which missed. The worst are its only two of transition metals: Ti(NMe2)4 with NH3 is ten million times too slow, for no known reason, and Fe(CO)4 with H2, which changes spin, 20,000 times too fast. Its 20 activation energies are off by 7 kJ/mol (42%), which missed. In that order CCSD(T), which lacks that Ti case, is off by 6%, 16%, elevenfold, eightfold and 21%. Four more cases have no calculated rate. Nearly all the rates are of silanes and germanes, and none is of Mo, W, Ru, Rh or Ir, nor of an exchange between centres, a silylation, an addition to an oxo or a transfer of O.", "In 47 random cases with a rate, most of them small, a separate search from other random starts gave one over ten times higher in 1 (2%), by 300,000 times, and over ten times lower in 2.", "DFT refines only the potential's lowest saddle for a stage, unless that fails. "], "molecules": {"NbCl4I": {"spin": "singlet", "reacting_bonds": ["Nb–Cl 2.30 Å, order 1.15"], "charges_e": ["Nb +0.68"], "dipole_D": 0.6, "symmetry_number": 2}, "HI": {"spin": "singlet", "reacting_bonds": ["H–I 1.61 Å, order 0.99"], "dipole_D": 0.51, "symmetry_number": 1}, "NbCl3I2": {"spin": "singlet", "reacting_bonds": ["Nb–I 2.60 Å, order 1.27"], "charges_e": ["Nb +0.61"], "dipole_D": 0.66, "symmetry_number": 2}, "HCl": {"spin": "singlet", "reacting_bonds": ["H–Cl 1.28 Å, order 0.99"], "dipole_D": 1.26, "symmetry_number": 1}}, "reaction_enthalpy_at_298_K_kJ_mol": {"ωB97M-V": 10.0, "PBE0-D3(BJ)": 2.7, "r²SCAN-D4": 9.3, "CCSD(T)": -1.4, "range": "11.4 kJ/mol, of values near zero", "signs": "too near zero to tell"}, "of_which_zero_point_kJ_mol": 1.9, "reaction_entropy_at_298_K_J_mol_K": -2.6, "ωB97M-V_reaction_free_energy_at_1_bar_kJ_mol": {"100 °C": 11.2, "200 °C": 11.7, "300 °C": 12.2, "400 °C": 12.7}, "paths": [{"whole_spin": "singlet", "tries": 192, "path": "The lowest found. A lower one may exist.", "stages": [{"saddle_between": "the reactants' complex and the products' complex, by descents in DFT", "imaginary_mode_cm-1": "637i", "enthalpy_over_the_free_reactants_at_298_K_kJ_mol": {"ωB97M-V": 32.9, "PW6B95-D3(BJ)": 18.9, "PBE0-D3(BJ)": 13.0, "r²SCAN-D4": 15.9, "CCSD(T)": 20.9, "range": "19.9 kJ/mol, 98% of their mean size", "signs": "agree"}, "of_which_zero_point_kJ_mol": -2.6, "entropy_at_298_K_J_mol_K": -153.1, "parting": ["Nb–Cl 2.54 Å, order 0.69", "H–I 1.81 Å, order 0.56"], "forming": ["Nb–I 2.95 Å, order 0.65", "H–Cl 1.64 Å, order 0.34"], "charge_on_the_first_reactants_atoms_e": -0.03, "structure_Å": "Nb 0.00 0.00 0.00; Cl -0.62 -2.17 -0.37; Cl -1.95 0.54 0.99; Cl 1.82 -0.48 -1.70; Cl 0.65 2.18 -0.25; I 1.58 -0.52 1.97; I -1.24 0.44 -2.64; H 0.50 -0.07 -2.58"}]}], "rates": {"°C": [100, 200, 300, 400], "log10_rate_constant_cm3_per_molecule_and_s": {"ωB97M-V": [-18.9, -17.8, -17.1, -16.5], "PBE0-D3(BJ)": [-16.1, -15.6, -15.2, -14.9], "r²SCAN-D4": [-16.5, -15.9, -15.5, -15.2], "CCSD(T)": [-17.2, -16.5, -16.0, -15.6], "range": [2.8, 2.2, 1.9, 1.6]}, "ωB97M-V_log10_chance_per_collision": [-9.3, -8.2, -7.5, -7.0], "ωB97M-V_limited_at_300_°C_by": "a saddle", "ωB97M-V_tunnelling_factor_at_the_highest_saddle": [1.3, 1.2, 1.1, 1.1]}, "doubts": ["Some of these results are doubtful; see the notes after them."], "notes_on_the_results": {"doubts": ["NbCl3I2 didn't converge in PW6B95-D3(BJ)."]}, "run_times": ["search over shapes, conformers and spins, with the learned potential OrbMol-v2, 4 runs (2 to 6 atoms): 7 to 20 s each on 4 vCPUs (AMD EPYC, Intel Xeon).", "ωB97X-D3(BJ) relaxations and vibrations, and single points in four functionals, in PySCF, 2 runs (6 atoms): 674 to 2,266 s each on 8 vCPUs (AMD EPYC).", "ωB97X-D3(BJ) relaxations and vibrations, and single points in four functionals, in PySCF, 2 runs (2 atoms): 8 to 11 s each on 4 vCPUs (AMD EPYC).", "search for a reaction's path, with the learned potential OrbMol-v2, 2 runs (8 atoms): 155 to 158 s each on 16 vCPUs (AMD EPYC, Intel Xeon).", "ωB97X-D3(BJ) saddle search and vibrations, and single points in four functionals, in PySCF (8 atoms): 2,757 s on 8 vCPUs (AMD EPYC).", "CCSD(T) in a triple-zeta basis, and MP2 in that and a quadruple-zeta one, in PySCF (8 atoms): 3,693 s on 32 vCPUs (AMD EPYC).", "CCSD(T) in a triple-zeta basis, and MP2 in that and a quadruple-zeta one, in PySCF, 2 runs (6 atoms): 1,045 to 1,571 s each on 16 vCPUs (AMD EPYC).", "CCSD(T) in a triple-zeta basis, and MP2 in that and a quadruple-zeta one, in PySCF, 2 runs (2 atoms): 4 to 5 s each on 4 vCPUs (AMD EPYC)."]}